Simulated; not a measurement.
{"formula": "Pm6CrSi2S14", "space_group": "P1", "property": "Bader charges", "method": {"name": "r²SCAN, with Bader's analysis of the density", "program": "our DFT code", "known_error": "In our tests on ten compounds of lanthanides with 4f in the core, our DFT code's charge on the lanthanide was 0.03 to 0.08 e higher than VASP's, and no other element's differed by more."}, "notes": ["Sites are numbered by element in the order of the structure's list, and are given only where an element's atoms differ by 0.05 e or more.", "A Bader charge is not an oxidation state: in a salt it's usually smaller, and in an alloy it also counts how the atoms share the space.", "Our own script averages the atoms' charges, and gives any maximum of the density on a bond between two like atoms of a non-metal or metalloid to those atoms.", "The remaining notes are on the crystal's structure and ground state.", "Pm is calculated as trivalent, with its 4f electrons held in the core, so their moment and levels are left out. Its PAW file is pslibrary's, regenerated with an added f projector that was set by agreement with VASP.", "r²SCAN can choose the wrong magnetic order, or give one to a crystal that really has none."], "caution": "The crystal's structure or ground state is in some doubt; see the notes after the results.", "structure": {"cell": {"a": 5.702, "b": 10.033, "c": 10.146, "alpha": 119.33, "beta": 90.39, "gamma": 90.04}, "sites": [["Pm", "1a", 0, 0, 0], ["Pm", "1a", 0.0006, 0.4114, 0.5132], ["Pm", "1a", 0.0037, 0.8878, 0.4069], ["Pm", "1a", 0.495, 0.1224, 0.7642], ["Pm", "1a", 0.4969, 0.6447, 0.8702], ["Pm", "1a", 0.4993, 0.5303, 0.2756], ["Cr", "1a", 0.7325, 0.7662, 0.6364], ["Si", "1a", 0.0821, 0.4348, 0.9702], ["Si", "1a", 0.5897, 0.0979, 0.3059], ["S", "1a", 0.2224, 0.1005, 0.3085], ["S", "1a", 0.2245, 0.3573, 0.7501], ["S", "1a", 0.227, 0.2868, 0.0443], ["S", "1a", 0.2274, 0.657, 0.1121], ["S", "1a", 0.4824, 0.9357, 0.8971], ["S", "1a", 0.5001, 0.8464, 0.4801], ["S", "1a", 0.5014, 0.5268, 0.5554], ["S", "1a", 0.7152, 0.4319, 0.9682], ["S", "1a", 0.7322, 0.2442, 0.2292], ["S", "1a", 0.732, 0.8759, 0.1645], ["S", "1a", 0.7334, 0.1759, 0.5262], ["S", "1a", 0.9643, 0.0047, 0.724], ["S", "1a", 0.965, 0.6829, 0.7925], ["S", "1a", 0.9827, 0.5977, 0.3792]], "relaxed_in": "r²SCAN", "starting_structure": "a guess, made by putting other elements into another crystal's structure, and relaxing or resizing it with learned potentials"}, "values": {"mean_charges_e": {"Pm": 1.98, "Cr": 1.2, "Si": 2.72, "S": -1.32}, "charges_of_unlike_sites_e": {"S1": -1.4, "S2": -1.35, "S3": -1.35, "S4": -1.35, "S5": -1.28, "S6": -1.26, "S7": -1.26, "S8": -1.39, "S9": -1.35, "S10": -1.35, "S11": -1.35, "S12": -1.26, "S13": -1.26, "S14": -1.28}, "mean_basin_volumes_Å3": {"Pm": 18.1, "Cr": 11.3, "Si": 5.3, "S": 26.8}}, "ground_state": {"method": "r²SCAN", "program": "our DFT code", "energy_above_hull_meV_per_atom": 0, "magnetic_order_without_4f_moments": "antiferromagnetic"}, "notes_on_the_results": {"notes": ["The remaining notes are on the crystal's structure and ground state.", "The crystal's relaxation began in space group P3 with 23 atoms in the primitive cell, and didn't keep that symmetry.", "Without a U, the gap in r²SCAN of a compound with moments on an open d shell can be several times too narrow."]}, "run_times": {"this_property": ["Our DFT code, r²SCAN single point with Bader charges (46 atoms, 48 k-points, spin-polarised): 2.8 min on 16 vCPUs (Intel Xeon)."]}}